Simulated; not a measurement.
{"reaction": "HfF4 + CH3 → HfF3 + CH3F", "what": "Abstraction in the gas: CH3 takes F from Hf.", "about": "One reaction of two uncharged molecules in the gas. The first is a precursor for atomic layer or chemical vapour deposition, a fragment of one or the product of its earlier exchanges, and the other a co-reactant, etchant, by-product or radical that it may meet. Such reactions run where doses overlap, and are only analogues of those on a surface. The reaction was listed by rule, so the same pair may react faster in another way, and its molecules may never have been made. Each is taken as a monomer, though some, such as BH3 and many of Al's, dimerise. Formulas show which atoms are joined, and no multiple bonds.", "method": {"program": "PySCF 2.15.1, in Gaussian basis sets with density fitting. Elements beyond Kr have scalar-relativistic core potentials, and lighter ones no relativity.", "search": "The learned potential OrbMol-v2 searched each molecule's shapes, conformers and spins. It sought the path from random guesses with the bonds half made, and by drawing the free molecules together, and followed each saddle down on both sides. Isomers of one complex are taken to interconvert freely.", "structures": "The lowest few forms of each molecule and the lowest path's saddles were relaxed in ωB97X-D3(BJ), in def2-TZVP with def2-SVP on C and H. So were that path's intermediates, and the reactants' complex and the deepest one where the potential binds them by over 34 kJ/mol, in one whole spin. That functional also gave the harmonic vibrations (by finite differences), the dipoles, the Mayer bond orders and the Hirshfeld charges, whose free atoms are spherical, spin-restricted Hartree–Fock ones.", "energies": "Single points on those structures in def2-TZVPD, with no counterpoise correction. ωB97M-V is the main method, and each molecule has the spin that is lowest in it. Open shells are unrestricted, and so is a singlet saddle, pair's complex or molecule with a partly filled d shell, where ωB97X-D3(BJ) finds that lower. Those states were tested for stability only in that functional, from which the others start. The d⁰ molecules of Cr, Ru and Os were tested too, unless a doubt says otherwise, but are taken as open shells only where all four functionals prefer that by 8 kJ/mol or more, since exact exchange favours it. Other singlet molecules are restricted and untested. r²SCAN has no exact exchange, and usually puts barriers too low. Spin–orbit coupling is left out, but for the levels of free O, OH and halogen atoms, which are from separate first-order PBE0 runs in our DFT code.", "CCSD(T)": "On restricted Hartree–Fock orbitals with a frozen core, in def2-TZVPP, plus MP2's change on going to def2-QZVPP. It isn't extrapolated to a complete basis. Transition metals' outer s and p shells, and the d shells of Ga to Br and In to I, are correlated in these valence bases with no counterpoise correction, which overbinds their saddles and complexes (by up to 26 kJ/mol, or 39%, in a few tests in MP2).", "thermal_terms": "Ideal gases at 1 bar, of rigid rotors with unscaled harmonic vibrations, each in one conformer. The entropy of modes under about 100 cm⁻¹ is damped by Grimme's formula. All the methods share these terms.", "rates": "Transition-state theory from the free reactants over each saddle, with Eckart's tunnelling. That is in series with their meeting, as hard spheres 5 Å across, and with the products' parting, by detailed balance with such a meeting (or for a single product, with its falling apart at kT/h). They're forward rates, in the limit of high pressure, with any complex in a steady state. An error of 10 kJ/mol changes one eightfold at 300 °C. The shared entropies' error can be tenfold too, and isn't in the spread."}, "known_errors": ["Against measurements on small molecules, ωB97M-V missed three of our five marks. Its reaction enthalpies are off by 7 kJ/mol on average (8%) in 27 cases with no transition metal, which passed, and by 20 (24%) in 14 with one, which missed. Its 16 rates of abstraction are off threefold on average, which passed. Its 12 other rates are off twentyfold, and their changes between like cases by 106%, which missed. The worst are its only two of transition metals: Ti(NMe2)4 with NH3 is ten million times too slow, for no known reason, and Fe(CO)4 with H2, which changes spin, 20,000 times too fast. Its 20 activation energies are off by 7 kJ/mol (42%), which missed. In that order CCSD(T), which lacks that Ti case, is off by 6%, 16%, elevenfold, eightfold and 21%. Four more cases have no calculated rate. Nearly all the rates are of silanes and germanes, and none is of Mo, W, Ru, Rh or Ir, nor of an exchange between centres, a silylation, an addition to an oxo or a transfer of O.", "In 47 random cases with a rate, most of them small, a separate search from other random starts gave one over ten times higher in 1 (2%), by 300,000 times, and over ten times lower in 2.", "DFT refines only the potential's lowest saddle for a stage, unless that fails. "], "molecules": {"HfF4": {"spin": "singlet", "reacting_bonds": ["Hf–F 1.90 Å, order 0.98"], "charges_e": ["Hf +1.07"], "dipole_D": 0.01, "symmetry_number": 12}, "CH3": {"spin": "doublet", "dipole_D": 0.0, "symmetry_number": 6}, "HfF3": {"spin": "doublet", "charges_e": ["Hf +0.85"], "dipole_D": 0.02, "symmetry_number": 6}, "CH3F": {"spin": "singlet", "reacting_bonds": ["C–F 1.39 Å, order 0.86"], "charges_e": ["C -0.01"], "dipole_D": 1.96, "symmetry_number": 3}}, "reaction_enthalpy_at_298_K_kJ_mol": {"ωB97M-V": 195.5, "PW6B95-D3(BJ)": 187.9, "PBE0-D3(BJ)": 189.7, "r²SCAN-D4": 211.0, "CCSD(T)": 209.4, "range": "23.1 kJ/mol, 12% of their mean size", "signs": "agree"}, "of_which_zero_point_kJ_mol": 18.5, "reaction_entropy_at_298_K_J_mol_K": 19.1, "ωB97M-V_reaction_free_energy_at_1_bar_kJ_mol": {"100 °C": 188.8, "200 °C": 188.0, "300 °C": 187.7, "400 °C": 187.7}, "paths": [{"whole_spin": "doublet", "tries": 192, "path": "The lowest found. A lower one may exist.", "stages": [{"saddle_between": "the reactants' complex and the products' complex, by descents in DFT", "imaginary_mode_cm-1": "1082i", "enthalpy_over_the_free_reactants_at_298_K_kJ_mol": {"ωB97M-V": 212.6, "PW6B95-D3(BJ)": 191.5, "PBE0-D3(BJ)": 195.9, "r²SCAN-D4": 190.5, "CCSD(T)": 226.4, "range": "35.9 kJ/mol, 18% of their mean size", "signs": "agree"}, "of_which_zero_point_kJ_mol": 13.4, "entropy_at_298_K_J_mol_K": -103.4, "parting": ["Hf–F 2.08 Å, order 0.51"], "forming": ["C–F 1.72 Å, order 0.37"], "other_bonds_between_the_two": ["Hf–C 3.35 Å, order 0.36"], "charge_on_the_first_reactants_atoms_e": -0.22, "spin_on_them": 0.66, "structure_Å": "Hf 0.00 0.00 0.00; F -0.34 -1.71 1.14; F 1.28 1.43 -0.02; F -1.75 0.67 0.43; F 0.28 -1.14 -1.52; C -1.52 -2.90 0.72; H -1.34 -3.63 1.50; H -1.20 -3.18 -0.29; H -2.45 -2.33 0.79"}], "lowest_complexes_found": [{"what": "the reactants' complex", "enthalpy_over_the_free_reactants_at_298_K_kJ_mol": {"ωB97M-V": -20.6, "PW6B95-D3(BJ)": -21.9, "PBE0-D3(BJ)": -19.9, "r²SCAN-D4": -22.2, "range": "2.3 kJ/mol, 11% of their mean size", "signs": "agree"}, "entropy_at_298_K_J_mol_K": -109.1, "parting": ["Hf–F 1.91 Å, order 0.96"], "forming": ["C–F 3.02 Å, order 0.00"], "other_bonds_between_the_two": ["Hf–C 2.84 Å, order 0.25"], "charge_on_the_first_reactants_atoms_e": -0.16, "spin_on_them": 0.14}]}], "rates": {"°C": [100, 200, 300, 400], "log10_rate_constant_cm3_per_molecule_and_s": {"ωB97M-V": [-41.4, -35.2, -31.1, -28.2], "PW6B95-D3(BJ)": [-38.6, -33.0, -29.3, -26.6], "PBE0-D3(BJ)": [-39.2, -33.4, -29.6, -26.9], "r²SCAN-D4": [-38.7, -32.9, -29.2, -26.6], "CCSD(T)": [-43.3, -36.7, -32.4, -29.3], "range": [4.7, 3.8, 3.2, 2.7]}, "ωB97M-V_log10_chance_per_collision": [-32.2, -26.0, -22.0, -19.1], "ωB97M-V_limited_at_300_°C_by": "a saddle", "ωB97M-V_tunnelling_factor_at_the_highest_saddle": [2.0, 1.5, 1.3, 1.2]}, "doubts": ["An open 5d shell has strong spin–orbit coupling, which is left out, and can move these energies by tens of kJ/mol."], "run_times": ["search over shapes, conformers and spins, with the learned potential OrbMol-v2, 4 runs (4 to 5 atoms): 12 to 16 s each on 4 vCPUs (AMD EPYC, Intel Xeon).", "ωB97X-D3(BJ) relaxations and vibrations, and single points in four functionals, in PySCF (5 atoms): 80 s on 8 vCPUs (AMD EPYC).", "ωB97X-D3(BJ) relaxations and vibrations, and single points in four functionals, in PySCF, 2 runs (4 to 5 atoms): 17 to 24 s each on 4 vCPUs (AMD EPYC).", "ωB97X-D3(BJ) relaxations and vibrations, and single points in four functionals, in PySCF (4 atoms): 138 s on 16 vCPUs (AMD EPYC).", "search for a reaction's path, with the learned potential OrbMol-v2, 2 runs (9 atoms): 142 to 284 s each on 16 vCPUs (AMD EPYC).", "ωB97X-D3(BJ) saddle search and vibrations, and single points in four functionals, in PySCF (9 atoms): 1,097 s on 8 vCPUs (Intel Xeon).", "ωB97X-D3(BJ) relaxation of a complex, its vibrations, and single points in four functionals, in PySCF (9 atoms): 430 s on 8 vCPUs (AMD EPYC).", "CCSD(T) in a triple-zeta basis, and MP2 in that and a quadruple-zeta one, in PySCF (9 atoms): 4,031 s on 16 vCPUs (AMD EPYC).", "CCSD(T) in a triple-zeta basis, and MP2 in that and a quadruple-zeta one, in PySCF, 2 runs (4 to 5 atoms): 209 to 447 s each on 8 vCPUs (AMD EPYC).", "CCSD(T) in a triple-zeta basis, and MP2 in that and a quadruple-zeta one, in PySCF, 2 runs (4 to 5 atoms): 11 to 18 s each on 4 vCPUs (AMD EPYC)."]}